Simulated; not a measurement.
{"material": "Fm-3m SrTe(100) on P-4m2 InGaSb₂(100) [zincblende (110)]", "family": "junctions of semiconductors and insulators", "design": {"substrate": "InGaSb2", "film": "SrTe", "fit": 1}, "method": "One abrupt interface between two stoichiometric slabs in vacuum, at 0 K, with the film strained to the substrate. Indices are on the axes of each space group's standard setting. Each crystal was relaxed beforehand in r²SCAN+rVV10 in VASP. The learned potential PET-MAD ranked its faces and endings, and with D3 chose the arrangement, and but for magnetic metals and some other magnets set the film's thinning and inner displacements and each slab's far face, which DFT holds as they are. r²SCAN+rVV10 in our DFT code (PAW, 480 eV, dipole correction) relaxed up to 6 Å on each side of the interface, and the same atoms of each slab alone, for up to three pairs of endings. The values are those of the pair with the highest work of separation less the cost of its two cuts, which is the potential's less what the bare slabs gain in DFT. Band edges are those of the unstrained bulk crystals in HSE06, plus any spin–orbit shift from r²SCAN in VASP, lined up by the atoms' potentials in each slab's middle, and followed to the interface along any field there.", "check_against_measurements": {"summary": "The valence offsets were compared with published measurements on 103 pairs, whatever face was measured, and the conduction offsets on 40, many of them derived from measured gaps. They were 0.91 and 0.93 eV off (root mean square). Half of the valence offsets were within 0.38 eV, but 19 missed by over 1 eV, and the worst by 3.9 eV. Sorted afterwards, those with a face that is said to be made neutral by a partly filled plane, or with a warning of a field, did no better than predicting no change, and those with a gap of over 6 eV were about 1.2 eV off. The work and the dipole are unchecked. About a fifth of the library was added after this comparison: most of its magnets, ordered alloys and semimetals, every crystal of over 24 atoms, and those with Pr, Nd or a noble gas.", "properties": {"valence offset": {"bar": "missed, with a mean error in a change of 0.92 eV, against a bar of 0.35 and 1.76 for predicting no change", "least_change_taken_as_resolved": "0.95 eV"}, "conduction offset": {"bar": "missed, with a mean error in a change of 0.70 eV, against a bar of 0.35 and 1.42 for predicting no change", "least_change_taken_as_resolved": "0.95 eV"}}}, "known_limit": "Our DFT code often warns that a k-mesh, which is shifted off Γ, lacks the crystal's symmetry. For 107 bulk crystals with that warning, the HSE06 gaps were within 0.1 eV of VASP's. Its effect on the slabs is untested.", "warnings": ["Under this face, InGaSb₂'s ordered cell has planes with unlike shares of In and Ga, where a random alloy's are alike. So its bare levels and the values belong to this ordering and ending, and needn't be the alloy's.", "InGaSb₂ is a small ordered cell, which stands for a crystal whose mixed atoms are usually disordered. Its gap and band edges may differ from a random one's by a few tenths of an eV.", "Nothing tests how far the two crystals would react in time, or whether this interface could be grown. Other faces, endings or oxygen contents can give very different values."], "caution": "Some of these results are doubtful; see the notes after them.", "substrate": {"formula": "InGaSb2", "space_group": "P-4m2", "lattice_lengths_A": [4.445, 4.445, 6.388], "face": "(100)", "cells_in_the_ending": 1, "outer_planes_before_relaxing": "InSb, GaSb at 2.2 Å", "on_the_relaxed_bare_face": "each element's outermost atom lies at a depth of 0.0 Å for Sb, 0.7 Å for In and 2.4 Å for Ga", "hse06_gap_eV": 0.11, "r2scan_rvv10_gap_without_spin_orbit_coupling_eV": 0.06, "spin_orbit_coupling_included": true, "bare_ionisation_energy_eV": 4.44, "bare_electron_affinity_eV": 4.33}, "film": {"formula": "SrTe", "space_group": "Fm-3m", "lattice_lengths_A": [6.679, 6.679, 6.679], "face": "(100)", "cells_in_the_ending": 1, "outer_planes_before_relaxing": "SrTe, SrTe at 3.3 Å", "on_the_relaxed_bare_face": "each element's outermost atom lies at a depth of 0.0 Å for Te and 0.1 Å for Sr", "note": "The lattice lengths are the unstrained crystal's, and the bare levels the strained film's.", "hse06_gap_eV": 2.2, "r2scan_rvv10_gap_without_spin_orbit_coupling_eV": 2.1, "spin_orbit_coupling_included": true, "bare_ionisation_energy_eV": 4.55, "bare_electron_affinity_eV": 2.35}, "fit": "4 cells of SrTe(100) on 3 of InGaSb₂(100), with [001] along [001], in 85.2 Å² and 108 atoms; the film is strained by −0.2% and −4.4% in the plane and +0.8% along its normal", "values": {"valence_offset_eV": -0.79, "conduction_offset_eV": 1.29, "work_of_separation_J_per_m2": 0.3, "shortest_distance_across_A": 3.18, "interface_dipole_eV": -0.69, "alignment": "straddling (type I), with the lower conduction edge in InGaSb₂ and the higher valence edge in InGaSb₂"}, "standard_errors": {}, "definitions": {"valence_offset_eV": "The film's valence edge less the substrate's.", "conduction_offset_eV": "The film's conduction edge less the substrate's.", "work_of_separation_J_per_m2": "The energy to part the interface into two relaxed slabs, with the film still strained.", "shortest_distance_across_A": "The shortest distance between an atom of the substrate and one of the film.", "interface_dipole_eV": "How far joining raises the film's levels against the substrate's, from where a common vacuum level puts them."}, "search": ["the learned potential PET-MAD, with D3's dispersion, relaxed 32 placings of 2 pairs of endings, and has a work of separation of 0.28 J/m² for this one", "InGaSb₂ ends, before relaxing and in one cell of its face, in InSb, GaSb at 2.2 Å", "SrTe ends, before relaxing and in one cell of its face, in SrTe, SrTe at 3.3 Å", "InGaSb₂'s indices are on its ordered cell's axes, and its (100) is the (110) face of its parent zincblende"], "other_endings": ["in the same DFT with InGaSb₂ ending in GaSb, InSb at 2.2 Å, which ranks 0.05 J/m² behind: valence offset −0.19 eV, conduction offset +1.89 eV, dipole −0.24 eV and work of separation 0.24 J/m², with a bare ionisation energy of 4.59 eV for InGaSb₂ and Sr–Sb nearest across (its joined cell's furthest atom, of Ga, moved 0.75 Å)"], "bonding": "shortest distance across 3.18 Å (Te–In, the film's atom first); contacts within 1.17 times their covalent radii and 0.7 Å of both atoms' shortest: Te–In 1.2 per nm² at 3.18 Å, Sr–Sb 3.5 per nm² at 3.59–3.68 Å, Sr–In 1.2 per nm² at 3.91 Å", "structure": {"cell_A": [[0.0, 6.388, 0.0], [-13.334, 0.0, 0.0], [0.0, 0.0, 53.76]], "symbols": "Ga Sb In Sb Ga Sb In Sb Ga Sb In Sb Ga Sb In Sb Ga Sb In Sb Ga Sb In Sb Ga Sb In Sb Ga Sb In Sb Ga Sb In Sb Ga Sb In Sb Ga Sb In Sb Ga Sb In Sb Ga Sb In Sb Ga Sb In Sb Ga Sb In Sb Sr Te Sr Te Sr Te Sr Te Sr Te Sr Te Sr Te Sr Te Sr Te Sr Te Sr Te Sr Te Sr Te Sr Te Sr Te Sr Te Sr Te Sr Te Sr Te Sr Te Sr Te Sr Te Sr Te Sr Te", "substrate_atoms": 60, "positions_from_the_learned_potential_A": [[-6.67, 2.76, 7.53], [-8.89, 1.56, 6.67], [-8.89, 0.08, 9.1], [-6.67, 4.74, 9.26], [-6.67, 3.19, 11.43], [-8.89, 1.71, 11.43], [-8.89, 0.0, 13.65], [-6.67, 4.68, 13.65], [-6.67, 3.19, 15.87], [-8.89, 1.71, 15.87], [-8.89, 0.0, 18.09], [-6.67, 4.68, 18.09], [-6.67, 3.19, 20.32], [-8.89, 1.71, 20.32], [-8.87, 0.04, 22.57], [-6.65, 4.7, 22.52], [-6.63, 3.32, 24.8], [-8.87, 1.81, 24.78], [-8.94, 6.03, 26.51], [-6.65, 4.59, 27.15], [-2.23, 2.76, 7.53], [-4.45, 1.56, 6.67], [-4.44, 0.08, 9.1], [-2.22, 4.74, 9.26], [-2.22, 3.19, 11.43], [-4.44, 1.71, 11.43], [-4.44, 0.0, 13.65], [-2.22, 4.68, 13.65], [-2.22, 3.19, 15.87], [-4.44, 1.71, 15.87], [-4.44, 0.0, 18.09], [-2.22, 4.68, 18.09], [-2.22, 3.19, 20.32], [-4.44, 1.71, 20.32], [-4.46, 0.07, 22.6], [-2.26, 4.7, 22.51], [-2.24, 3.25, 24.73], [-4.44, 1.77, 24.87], [-4.38, 6.19, 26.9], [-2.23, 4.43, 27.09], [-11.11, 2.76, 7.53], [-0.0, 1.56, 6.67], [-13.33, 0.08, 9.1], [-11.11, 4.74, 9.26], [-11.11, 3.19, 11.43], [0.0, 1.71, 11.43], [0.0, 0.0, 13.65], [-11.11, 4.68, 13.65], [-11.11, 3.19, 15.87], [0.0, 1.71, 15.87], [0.0, 0.0, 18.09], [-11.11, 4.68, 18.09], [-11.11, 3.19, 20.32], [0.0, 1.71, 20.32], [-0.01, 6.35, 22.5], [-11.09, 4.69, 22.51], [-11.13, 3.22, 24.72], [-0.01, 1.73, 24.69], [-0.02, 5.94, 26.39], [-11.13, 4.43, 27.07], [-0.33, 2.98, 46.95], [-0.33, 6.17, 47.09], [-0.33, 6.17, 43.73], [-0.33, 2.98, 43.68], [-0.34, 2.97, 40.36], [-0.34, 6.17, 40.36], [-0.34, 6.17, 36.99], [-0.34, 2.97, 36.99], [-0.33, 2.95, 33.62], [-0.36, 6.15, 33.63], [-0.31, 6.08, 30.3], [-0.32, 2.88, 30.35], [-7.0, 2.98, 46.95], [-7.0, 6.17, 47.09], [-7.0, 6.17, 43.73], [-7.0, 2.98, 43.68], [-7.0, 2.97, 40.36], [-7.0, 6.17, 40.36], [-7.0, 6.17, 36.99], [-7.0, 2.97, 36.99], [-7.01, 2.95, 33.69], [-6.99, 6.14, 33.69], [-7.04, 6.09, 30.35], [-7.0, 2.88, 30.5], [-3.66, 6.17, 46.95], [-3.66, 2.98, 47.09], [-3.66, 2.98, 43.73], [-3.66, 6.17, 43.68], [-3.67, 6.17, 40.36], [-3.67, 2.97, 40.36], [-3.67, 2.97, 36.99], [-3.67, 6.17, 36.99], [-3.69, 6.22, 33.59], [-3.66, 3.02, 33.61], [-3.66, 3.11, 30.21], [-3.73, 6.33, 30.1], [-10.33, 6.17, 46.95], [-10.33, 2.98, 47.09], [-10.33, 2.98, 43.73], [-10.33, 6.17, 43.68], [-10.34, 6.17, 40.36], [-10.34, 2.97, 40.36], [-10.34, 2.97, 36.99], [-10.34, 6.17, 36.99], [-10.33, 6.19, 33.61], [-10.34, 3.0, 33.67], [-10.33, 3.05, 30.28], [-10.3, 6.26, 30.29]], "relaxed_positions_A": [[-6.67, 2.76, 7.53], [-8.89, 1.56, 6.67], [-8.89, 0.08, 9.1], [-6.67, 4.74, 9.26], [-6.67, 3.19, 11.43], [-8.89, 1.71, 11.43], [-8.89, 0.0, 13.65], [-6.67, 4.68, 13.65], [-6.67, 3.19, 15.87], [-8.89, 1.71, 15.87], [-8.89, 0.0, 18.09], [-6.67, 4.68, 18.09], [-6.67, 3.19, 20.32], [-8.89, 1.71, 20.32], [-8.87, 0.03, 22.58], [-6.66, 4.69, 22.53], [-6.65, 3.32, 24.81], [-8.87, 1.77, 24.82], [-8.98, 6.06, 26.67], [-6.66, 4.58, 27.15], [-2.23, 2.76, 7.53], [-4.45, 1.56, 6.67], [-4.44, 0.08, 9.1], [-2.22, 4.74, 9.26], [-2.22, 3.19, 11.43], [-4.44, 1.71, 11.43], [-4.44, 0.0, 13.65], [-2.22, 4.68, 13.65], [-2.22, 3.19, 15.87], [-4.44, 1.71, 15.87], [-4.44, 0.0, 18.09], [-2.22, 4.68, 18.09], [-2.22, 3.19, 20.32], [-4.44, 1.71, 20.32], [-4.46, 0.06, 22.62], [-2.26, 4.69, 22.51], [-2.22, 3.23, 24.73], [-4.45, 1.77, 24.89], [-4.37, 6.18, 26.91], [-2.23, 4.4, 27.09], [-11.11, 2.76, 7.53], [-0.0, 1.56, 6.67], [-13.33, 0.08, 9.1], [-11.11, 4.74, 9.26], [-11.11, 3.19, 11.43], [0.0, 1.71, 11.43], [0.0, 0.0, 13.65], [-11.11, 4.68, 13.65], [-11.11, 3.19, 15.87], [0.0, 1.71, 15.87], [0.0, 0.0, 18.09], [-11.11, 4.68, 18.09], [-11.11, 3.19, 20.32], [0.0, 1.71, 20.32], [-0.01, 6.34, 22.49], [-11.09, 4.68, 22.51], [-11.13, 3.19, 24.7], [-0.02, 1.7, 24.7], [-0.01, 5.93, 26.43], [-11.14, 4.37, 27.06], [-0.33, 3.0, 46.95], [-0.33, 6.2, 47.09], [-0.33, 6.19, 43.73], [-0.33, 3.0, 43.68], [-0.33, 3.0, 40.36], [-0.33, 6.19, 40.36], [-0.33, 6.19, 36.99], [-0.33, 3.0, 36.99], [-0.33, 2.98, 33.64], [-0.35, 6.17, 33.62], [-0.3, 6.12, 30.32], [-0.32, 2.92, 30.33], [-7.0, 3.0, 46.95], [-7.0, 6.2, 47.09], [-6.99, 6.19, 43.73], [-7.0, 3.0, 43.68], [-7.0, 3.0, 40.36], [-7.0, 6.19, 40.36], [-7.0, 6.19, 36.99], [-7.0, 3.0, 36.99], [-7.01, 2.97, 33.69], [-6.99, 6.16, 33.68], [-7.02, 6.11, 30.38], [-7.0, 2.89, 30.46], [-3.66, 6.19, 46.95], [-3.66, 3.0, 47.09], [-3.66, 3.0, 43.73], [-3.66, 6.19, 43.68], [-3.67, 6.19, 40.36], [-3.67, 3.0, 40.36], [-3.67, 3.0, 36.99], [-3.67, 6.19, 36.99], [-3.68, 6.23, 33.64], [-3.66, 3.03, 33.58], [-3.66, 3.11, 30.22], [-3.72, 6.34, 30.02], [-10.33, 6.19, 46.95], [-10.33, 3.0, 47.09], [-10.33, 3.0, 43.73], [-10.33, 6.19, 43.68], [-10.34, 6.19, 40.36], [-10.34, 3.0, 40.36], [-10.34, 3.0, 36.99], [-10.34, 6.19, 36.99], [-10.32, 6.21, 33.63], [-10.34, 3.02, 33.64], [-10.33, 3.05, 30.3], [-10.28, 6.27, 30.19]], "largest_force_eV_per_A": 0.065}, "notes_on_the_results": {"warnings": ["r²SCAN inverts InGaSb₂'s bands, at least with spin–orbit coupling, so its shifts are those of its p and s levels at Γ, which were told apart once beforehand. Its edges are less sure for that."]}, "run_times": ["structure search with the learned potential PET-MAD and D3 (108 atoms): 171 s on 16 vCPUs (AMD EPYC).", "r²SCAN+rVV10 potentials and edges of a bulk crystal in our DFT code, 2 runs (2 to 4 atoms): 4 to 7 s each on 16 vCPUs (AMD EPYC).", "HSE06 band edges of a bulk crystal in our DFT code, 2 runs (2 to 4 atoms): 6 to 7 s each on 16 vCPUs (AMD EPYC).", "r²SCAN+rVV10 relaxation of a slab in our DFT code, 5 runs (48 to 108 atoms): 38 to 430 s each on 16 vCPUs (AMD EPYC).", "r²SCAN+rVV10 single point of a slab in our DFT code, 5 runs (48 to 108 atoms): 38 to 147 s each on 16 vCPUs (AMD EPYC, Intel Xeon)."]}